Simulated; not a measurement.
{"formula": "BaCr2Se4", "space_group": "Pmmn", "property": "orbital make-up of the electronic states", "method": {"name": "r²SCAN+rVV10, with Löwdin's projections of the states", "program": "our DFT code", "known_error": "In our tests on 61 crystals, our DFT code and VASP agreed within 0.05 eV on a centre and 1 point on a share nine times in ten, but another choice of orbitals often changes a share by 10 to 60% of itself, and typically moves a centre by 0.1 eV, or by 0.3 for an early metal's d and 0.7 for a metal's p."}, "notes": ["Our DFT code projects the states on free atoms' orbitals, made orthogonal by Löwdin's method, and our own script averages over energy, so counts and shares are approximate.", "A shell's centre is the mean energy of the middle 80% of its filled states, over all its element's atoms, and its marks are the means around their 10% and 90% points. Its count includes its share of the bonds, so a formally empty shell has one too.", "Energies are from the valence-band top, and states are counted down to −17 eV. A shell may have gaps between its marks, so its centre is a mean and needn't be a level. Weight in a distant band can pull a mark far out, and the centre too.", "The shares of the highest filled and the lowest empty state are means over any states that are degenerate with them. Those within 0.3 eV can differ, since a flatter band nearby can outweigh that state.", "The rest of the states lies in shells that aren't named, such as most elements' outer s, or in no orbital, as between the atoms. Most metals' empty p shells aren't projected on, so their neighbours' counts and shares take in part of that weight.", "The empty d shell of Ba is projected on for the shares, and not for the counts.", "The d shell of Ba is wide enough to take in part of the neighbours' states, so its weight in the filled states can be too high.", "These states are calculated without spin–orbit coupling, which would split Ba 5p and Se 4p.", "The remaining notes are on the crystal's structure and ground state.", "Without a U, the gap in r²SCAN+rVV10 of a compound with moments on an open d shell can be several times too narrow.", "r²SCAN+rVV10 can choose the wrong magnetic order, or give one to a crystal that really has none."], "caution": "The crystal's structure or ground state is in some doubt; see the notes after the results.", "structure": {"origin_choice": 2, "cell": {"a": 7.454, "b": 14.934, "c": 6.47}, "sites": [["Ba", "2a", 0.25, 0.25, 0.1408], ["Ba", "2b", 0.25, 0.75, 0.4743], ["Cr", "4c", 0, 0, 0], ["Cr", "4e", 0.25, 0.0008, 0.4958], ["Se", "4e", 0.25, 0.0914, 0.8238], ["Se", "4e", 0.25, 0.5908, 0.1588], ["Se", "8g", 0.0004, 0.5924, 0.6664]], "relaxed_in": "r²SCAN+rVV10", "starting_structure": "a guess, made by putting other elements into another crystal's structure, and relaxing or resizing it with learned potentials"}, "values": {"filled_shells": {"Ba 5p": {"electrons_per_atom": 6.0, "centre_eV": -13.2, "lower_mark_eV": -13.9, "upper_mark_eV": -12.1}, "Cr 3d": {"electrons_per_atom": 4.7, "centre_eV": -2.09, "lower_mark_eV": -4.5, "upper_mark_eV": -0.9}, "Se 4p": {"electrons_per_atom": 4.8, "centre_eV": -2.63, "lower_mark_eV": -4.4, "upper_mark_eV": -0.8}}, "shares_within_0.3_eV_of_the_valence_band_top_percent": {"Se 4p": 82, "Cr 3d": 14, "Ba 5d": 2, "the rest": 3}, "shares_within_0.3_eV_of_the_conduction_band_bottom_percent": {"Cr 3d": 51, "Se 4p": 30, "Ba 5d": 9, "the rest": 10}, "shares_of_the_highest_filled_state_percent": {"Se 4p": 97, "Ba 5d": 1, "the rest": 2}, "shares_of_the_lowest_empty_state_percent": {"Cr 3d": 54, "Se 4p": 30, "Ba 5d": 6, "the rest": 11}}, "ground_state": {"method": "r²SCAN+rVV10", "program": "our DFT code", "energy_above_hull_meV_per_atom": 0, "magnetic_order": "antiferromagnetic", "kind_of_order_is_decided_in_this_method": false}, "notes_on_the_results": {"notes": ["The highest energy at which Ba 5p holds most of the states is −13.01 eV, with no empty range between that and the next filled states.", "The remaining notes are on the crystal's structure and ground state.", "The magnetic order is undecided, since the lowest states are too close to rank with confidence.", "The gap depends on the order: in r²SCAN+rVV10 and on the same k-points, another state, with a net moment of 6.0 μB per formula unit, has a gap that is 0.22 eV narrower."]}, "run_times": {"this_property": ["Our DFT code, r²SCAN+rVV10 single point with density of states, 2 runs (28 atoms, 48 k-points, 288-point k-mesh for the density of states, spin-polarised): 10 min each on 16 vCPUs.", "Of these, the runs added for the analysis of the shells (methods run: r²SCAN+rVV10) used 2.8 vCPU-hours.", "Of these, the runs added for the analysis of the band edges (methods run: r²SCAN+rVV10) used 2.8 vCPU-hours.", "A calculation may also rest on runs that weren't added for it."]}}